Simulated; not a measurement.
{"series": "Core-level shifts of the host's atoms around a guest on a site of Ga next to S on a site of As in zinc-blende GaAs", "what_changes": "the guest and the charge, and with them at times the shape or the kind of site", "about": "These values are gathered from the members' own records, and the series may have further members that aren't given here. A pair of members is compared in the methods that have both. The methods disagree on it if two put it in opposite orders, each by more than any stated margin, and it's otherwise too close to tell if one is within that margin. Signs are counted likewise. A percentage is null where the mean size is within the margin. Agreement between methods doesn't show that they're right.", "quantities": [{"quantity": "the As 3d shift of any As that is bonded to H, or else of the defect's own As, or else of the one whose bonds it changes most, or if our count of bonds finds none, of the one within 5.5 Å that has the largest initial-state shift, against its own site in the perfect crystal (or, if it's on none, the mean of the sites), in eV", "methods_and_checks": ["Each is a ΔSCF shift in VASP, with a whole core hole, on r²SCAN's structure in a cell of 216 sites, and is positive for a higher binding energy. A small v is a vacancy. This method missed its lab check: r²SCAN's shifts of hosts' atoms were a mean 56% off those measured for the same bonds at surfaces, at interfaces and in films, mostly too large at charged defects and too small at neutral ones, and its shifts of guests were 89% off. That of Si–H in silicon had the wrong sign, and no metal's line was checked. This PAW file for As freezes the shallow 3d shell that holds the hole, which can put its shifts off, above all beside O or F. With one k-point, atoms that should be alike beside a deep defect in silicon can differ in their places and shifts, and the most shifted of them is the one given. This host's narrow gap probably gives it the same error."], "members": [{"member": "Be_Ga–S_As(0)", "note": "The As is on or near a site of its own, 2.3 Å from the nearest part of the defect, and has 1 Be at 2.30 Å and 3 Ga at 2.44 to 2.46 Å.", "r²SCAN": -0.22, "HSE06": -0.22, "PBEsol": -0.19}, {"member": "Cu_Ga–S_As(-1)", "note": "The As is on or near a site of its own, 2.4 Å from the nearest part of the defect, and has 1 Cu at 2.37 Å and 3 Ga at 2.42 to 2.43 Å.", "r²SCAN": -0.69, "HSE06": -0.72, "PBEsol": -0.62}, {"member": "Mg_Ga–S_As(0)", "note": "The As is on or near a site of its own, 2.5 Å from the nearest part of the defect, and has 3 Ga at 2.42 to 2.43 Å and 1 Mg at 2.55 Å.", "r²SCAN": -0.43, "HSE06": -0.44, "PBEsol": -0.39}], "agreement": {"margin": 0.1, "all methods": {"on_each_member's_sign": {"agree": 3, "disagree": 0}, "on_each_pair's_order": {"agree": 3, "disagree": 0}}, "HSE06 against r²SCAN": {"on_each_member's_sign": {"agree": 3, "disagree": 0}, "on_each_pair's_order": {"agree": 3, "disagree": 0}, "mean_difference": -0.0133, "mean_absolute_difference_as_percent_of_the_mean_size": 3.0, "mean_absolute_difference_in_changes_between_members_as_percent_of_their_mean_size": 6.4}, "PBEsol against r²SCAN": {"on_each_member's_sign": {"agree": 3, "disagree": 0}, "on_each_pair's_order": {"agree": 3, "disagree": 0}, "mean_difference": 0.0467, "mean_absolute_difference_as_percent_of_the_mean_size": 10.4, "mean_absolute_difference_in_changes_between_members_as_percent_of_their_mean_size": 8.5}}}]}